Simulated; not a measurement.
{"material": "YOs2", "structure_type": "space group P6_3/mmc", "space_group": "P6_3/mmc (194)", "method": "Plane-wave PAW DFT, on a perfect, fully ordered crystal. r²SCAN, PBEsol and RPBE each relaxed it at 0 K within its space group, and searched its primitive cell for a lower electronic or magnetic state. Each keeps its own lattice. The main method is r²SCAN, whose lattice and moments any further method takes, with no such search. Spin–orbit coupling is left out unless it's named. The values are thermal means at 295 K over the interpolated bands' Fermi surface, of both spins. ρλ is the resistivity times the mean free path if every state has the same path, and at equal specularity and reflection a lower one usually means that walls and grain boundaries cost less. Its mean is that of the mean conductivity. The ballistic conductance is per area of the named plane. Sheets are counted in the double-zone scheme where the space group sticks bands together. A separate HSE06 run did search for a lower state, and the doubts give its result. These values have no lab check of their own.", "conventional_cell_by_method": {"r²SCAN": {"a_A": 5.2763, "c_A": 8.8975}, "PBEsol": {"a_A": 5.2602, "c_A": 8.784}, "RPBE": {"a_A": 5.3419, "c_A": 8.929}}, "primitive_cell_in_r²SCAN": {"vectors_A": [[5.2763, 0.0, 0.0], [-2.6382, 4.5694, 0.0], [0.0, 0.0, 8.8975]], "fractional_sites": [["Y", 0.3333, 0.6667, 0.0658], ["Y", 0.6667, 0.3333, 0.5658], ["Y", 0.6667, 0.3333, 0.9342], ["Y", 0.3333, 0.6667, 0.4342], ["Os", 0.0, 0.0, 0.0], ["Os", 0.0, 0.0, 0.5], ["Os", 0.8288, 0.6575, 0.25], ["Os", 0.3425, 0.1712, 0.25], ["Os", 0.8288, 0.1712, 0.25], ["Os", 0.1712, 0.3425, 0.75], ["Os", 0.6575, 0.8288, 0.75], ["Os", 0.1712, 0.8288, 0.75]]}, "doubts": ["Some of these results are doubtful; see the notes after them."], "by_method": {"r²SCAN": {"rho_lambda_1e-16_ohm_m2": {"along a": 12.7, "along c": 7.81, "mean": 10.5}, "ballistic_conductance_1e15_S_m2": {"(0001)": 0.803, "(10-10)": 0.602, "(11-20)": 0.612, "(10-11)": 0.701, "mean over all planes": 0.715}, "area_of_both_spins_per_A2": 29.1, "mean_speed_1e5_m_s": 3.53, "states_per_eV_and_atom": 1.07}, "PBEsol": {"rho_lambda_1e-16_ohm_m2": {"along a": 12.6, "along c": 6.8, "mean": 9.81}, "ballistic_conductance_1e15_S_m2": {"(0001)": 0.902, "(10-10)": 0.623, "(11-20)": 0.632, "(10-11)": 0.743, "mean over all planes": 0.765}, "area_of_both_spins_per_A2": 31.2, "mean_speed_1e5_m_s": 3.51, "states_per_eV_and_atom": 1.11}, "RPBE": {"rho_lambda_1e-16_ohm_m2": {"along a": 13.5, "along c": 6.99, "mean": 10.3}, "ballistic_conductance_1e15_S_m2": {"(0001)": 0.873, "(10-10)": 0.583, "(11-20)": 0.592, "(10-11)": 0.706, "mean over all planes": 0.728}, "area_of_both_spins_per_A2": 29.7, "mean_speed_1e5_m_s": 3.28, "states_per_eV_and_atom": 1.2}, "r²SCAN with spin–orbit coupling": {"rho_lambda_1e-16_ohm_m2": {"along a": 16.7, "along c": 8.98, "mean": 13.0}, "ballistic_conductance_1e15_S_m2": {"(0001)": 0.68, "(10-10)": 0.465, "(11-20)": 0.47, "(10-11)": 0.563, "mean over all planes": 0.578}, "area_of_both_spins_per_A2": 23.6, "mean_speed_1e5_m_s": 2.88, "states_per_eV_and_atom": 1.04}, "LAK": {"rho_lambda_1e-16_ohm_m2": {"along a": 12.7, "along c": 8.03, "mean": 10.6}, "ballistic_conductance_1e15_S_m2": {"(0001)": 0.778, "(10-10)": 0.595, "(11-20)": 0.605, "(10-11)": 0.693, "mean over all planes": 0.705}, "area_of_both_spins_per_A2": 28.7, "mean_speed_1e5_m_s": 3.52, "states_per_eV_and_atom": 1.07}, "TASK": {"rho_lambda_1e-16_ohm_m2": {"along a": 13.0, "along c": 7.81, "mean": 10.7}, "ballistic_conductance_1e15_S_m2": {"(0001)": 0.801, "(10-10)": 0.588, "(11-20)": 0.598, "(10-11)": 0.688, "mean over all planes": 0.703}, "area_of_both_spins_per_A2": 28.7, "mean_speed_1e5_m_s": 3.72, "states_per_eV_and_atom": 1.03}, "HSE06": {"rho_lambda_1e-16_ohm_m2": {"along a": 14.1, "along c": 9.5, "mean": 12.2}, "ballistic_conductance_1e15_S_m2": {"(0001)": 0.674, "(10-10)": 0.531, "(11-20)": 0.541, "(10-11)": 0.611, "mean over all planes": 0.617}, "area_of_both_spins_per_A2": 25.2, "mean_speed_1e5_m_s": 3.97, "states_per_eV_and_atom": 0.871}}, "mean_rho_lambda": {"range_across_methods_as_percent_of_their_mean": 29.0, "over_copper's_in_the_same_functional": {"r²SCAN": 1.6, "PBEsol": 1.5, "RPBE": 1.49, "r²SCAN with spin–orbit coupling": 1.97, "LAK": 1.61, "TASK": 1.62, "HSE06": 1.85}}, "sheets_in_r²SCAN_at_0_K_with_at_least_1_percent_of_the_area": [{"copies": 1, "form": "open", "percent_of_the_area": 54.0, "mean_speed_1e5_m_s": 3.28}, {"copies": 1, "form": "open", "percent_of_the_area": 39.0, "mean_speed_1e5_m_s": 3.97}, {"copies": 1, "form": "open", "percent_of_the_area": 4.6, "mean_speed_1e5_m_s": 2.08}, {"copies": 2, "form": "closed, around holes", "percent_of_the_area": 1.8, "mean_speed_1e5_m_s": 2.35}], "percent_of_the_projected_states_within_0.1_eV_of_the_Fermi_level_in_r²SCAN": {"Y s": 2, "Y d": 14, "Os s": 2, "Os p": 3, "Os d": 80}, "notes_on_the_results": {"doubts": ["In r²SCAN, PBEsol, RPBE and r²SCAN with spin–orbit coupling the program warned that its phonons hadn't converged with their meshes.", "Its lattice has imaginary harmonic phonons at 295 K in r²SCAN, of up to 2.7i meV. Whether the real crystal keeps this structure wasn't calculated.", "In HSE06 the program warned of a possible lower state, with a gap or unpaired spins, though true metals can get that warning too. A search of the primitive cell found one 0.23 meV an atom lower, with moments of up to 0.12 µB. All other HSE06 values here are of the higher state. In HSE06 the lower one's mean ρλ is 13.2e-16 Ω m², or 1.09 times the higher one's. Hybrids tend to overstate metals' magnetism, and no finer mesh was tried, so the real crystal may have no such state."]}, "run_times": ["r²SCAN relaxation of the crystal, with a search for lower electronic states, in the DFT code (12 atoms): 382 s on 32 vCPUs (AMD EPYC 9755).", "PBEsol relaxation of the crystal, with a search for lower electronic states, in the DFT code (12 atoms): 106 s on 32 vCPUs (AMD EPYC 9755).", "RPBE relaxation of the crystal, with a search for lower electronic states, in the DFT code (12 atoms): 68 s on 32 vCPUs (AMD EPYC).", "r²SCAN Fermi surface, in the DFT code (12 atoms): 33 s on 16 vCPUs (AMD EPYC).", "PBEsol Fermi surface, in the DFT code (12 atoms): 18 s on 16 vCPUs (Intel Xeon 6975P-C).", "RPBE Fermi surface, in the DFT code (12 atoms): 29 s on 16 vCPUs (AMD EPYC 9755).", "r²SCAN with spin–orbit coupling Fermi surface, in the DFT code (12 atoms): 208 s on 16 vCPUs (Intel Xeon).", "LAK Fermi surface, in the DFT code (12 atoms): 53 s on 16 vCPUs (Intel Xeon).", "TASK Fermi surface, in the DFT code (12 atoms): 34 s on 16 vCPUs (Intel Xeon 6975P-C).", "HSE06 Fermi surface, in the DFT code (12 atoms): 105 s on 16 vCPUs (AMD EPYC 9755).", "HSE06 Fermi surface after a search for lower electronic states, in the DFT code (12 atoms): 788 s on 16 vCPUs (Intel Xeon 6975P-C)."]}